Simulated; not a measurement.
{"series": "Sb at the Σ9 (221)[1-10] symmetric tilt boundary of fcc metals", "what_changes": "the host", "about": "These values are gathered from the members' own records, and the series may have further members that aren't given here. A pair of members is compared in the methods that have both. The methods disagree on it if two put it in opposite orders, each by more than any stated margin, and it's otherwise too close to tell if one is within that margin. Signs are counted likewise. A percentage is null where the mean size is within the margin. Agreement between methods doesn't show that they're right.", "quantities": [{"quantity": "segregation energy, in eV: the guest's lowest form at the boundary less its lowest in the bulk, so negative where it's bound", "methods_and_checks": [{"for": ["Co", "Ni"], "about": "In our tests on 14 cases in metals, twice the area moved the lowest segregation energy by 0.04 eV on average (6% of the mean size, and at most 0.20 eV), and the change in the work of separation by 0.05 eV on average (5% of the mean size, and at most 0.39 eV). Harder searches on other potentials found a form over 0.05 eV lower, in the bulk or at the boundary, in none of 40 random cases, and on the faces in 1 of 40. This sort missed its lab check, of segregation energies in metals. Differences between guests' enthalpies in one metal were off by 0.43 eV, or 139% of their measured size. The median of three of our higher-energy boundaries stood for a polycrystal. Ours is the lowest site's energy at 0 K, while a measurement is made hot, and averages over many sites."}, {"for": ["Cu"], "about": "r²SCAN relaxations, from a learned potential's search, with the other methods as single points on those structures, scaled to their own lattices. They're at 0 K, with one guest in a small periodic cell. In our tests on 14 cases in metals, twice the area moved the lowest segregation energy by 0.04 eV on average (6% of the mean size, and at most 0.20 eV), and the change in the work of separation by 0.05 eV on average (5% of the mean size, and at most 0.39 eV). Harder searches on other potentials found a form over 0.05 eV lower, in the bulk or at the boundary, in none of 40 random cases, and on the faces in 1 of 40. This sort missed its lab check, of segregation energies in metals. Differences between guests' enthalpies in one metal were off by 0.43 eV, or 139% of their measured size. The median of three of our higher-energy boundaries stood for a polycrystal. Ours is the lowest site's energy at 0 K, while a measurement is made hot, and averages over many sites."}], "members": [{"member": "Co"}, {"member": "Ni"}, {"member": "Cu", "r²SCAN": -0.39, "PBEsol": -0.38, "RPBE": -0.29}]}, {"quantity": "change in the ideal work of separation, in eV for each guest, when the boundary is parted into two free faces, with the guest in its lowest form on or just under either face", "methods_and_checks": [{"for": ["Co", "Ni"], "about": "In our tests on 14 cases in metals, twice the area moved the lowest segregation energy by 0.04 eV on average (6% of the mean size, and at most 0.20 eV), and the change in the work of separation by 0.05 eV on average (5% of the mean size, and at most 0.39 eV). Harder searches on other potentials found a form over 0.05 eV lower, in the bulk or at the boundary, in none of 40 random cases, and on the faces in 1 of 40. This sort passed its lab check, of the sign of a guest's effect on cohesion in metals. Most of those measurements are loose, and the size of the change is unchecked."}, {"for": ["Cu"], "about": "r²SCAN relaxations, from a learned potential's search, with the other methods as single points on those structures, scaled to their own lattices. They're at 0 K, with one guest in a small periodic cell. In our tests on 14 cases in metals, twice the area moved the lowest segregation energy by 0.04 eV on average (6% of the mean size, and at most 0.20 eV), and the change in the work of separation by 0.05 eV on average (5% of the mean size, and at most 0.39 eV). Harder searches on other potentials found a form over 0.05 eV lower, in the bulk or at the boundary, in none of 40 random cases, and on the faces in 1 of 40. This sort passed its lab check, of the sign of a guest's effect on cohesion in metals. Most of those measurements are loose, and the size of the change is unchecked."}], "members": [{"member": "Co"}, {"member": "Ni"}, {"member": "Cu", "r²SCAN": -1.85, "PBEsol": -1.68, "RPBE": -1.46}]}]}